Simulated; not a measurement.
{"formula": "FrHgF3", "space_group": "Pm-3m", "property": "orbital make-up of the electronic states", "method": {"name": "r²SCAN, with Löwdin's projections of the states", "program": "our DFT code", "known_error": "In our tests on 61 crystals, our DFT code and VASP agreed within 0.05 eV on a centre and 1 point on a share nine times in ten, but another choice of orbitals often changes a share by 10 to 60% of itself, and typically moves a centre by 0.1 eV, or by 0.3 for an early metal's d and 0.7 for a metal's p."}, "notes": ["Our DFT code projects the states on free atoms' orbitals, made orthogonal by Löwdin's method, and our own script averages over energy, so counts and shares are approximate.", "A shell's centre is the mean energy of the middle 80% of its filled states, over all its element's atoms, and its marks are the means around their 10% and 90% points. Its count includes its share of the bonds, so a formally empty shell has one too.", "What a shell has below the lowest energy that is counted, as in the 2s bands of N, O and F, is left out, so its count can be short.", "Energies are from the valence-band top, and states are counted down to −12 eV, or −17 for Hg 5d. A shell may have gaps between its marks, so its centre is a mean and needn't be a level. Weight in a distant band can pull a mark far out, and the centre too.", "The shares of the highest filled and the lowest empty state are means over any states that are degenerate with them. Those within 0.3 eV can differ, since a flatter band nearby can outweigh that state.", "These states are calculated without spin–orbit coupling, which would split Hg 5d.", "The remaining notes are on the crystal's structure and ground state.", "Nearly all the compounds of Fr from which the hull is built are copies of like elements' compounds, so a missing competing phase is likelier than usual.", "The gap of a halide in r²SCAN is typically 25 to 35% too narrow, by our tests.", "With spin–orbit coupling a gap in r²SCAN is usually too narrow, so it needn't be nearer the real one than the gap without."], "caution": "Some of these results are doubtful; see the notes after them.", "values": {"filled_shells": {"Hg 5d": {"electrons_per_atom": 9.9, "centre_eV": -4.42, "lower_mark_eV": -5.8, "upper_mark_eV": -1.7}, "F 2p": {"electrons_per_atom": 5.7, "centre_eV": -2.58, "lower_mark_eV": -5.3, "upper_mark_eV": -1.5}}, "shares_within_0.3_eV_of_the_valence_band_top_percent": {"F 2p": 64, "Hg 5d": 35, "the rest": 1}, "shares_within_0.3_eV_of_the_conduction_band_bottom_percent": {"F 2p": 4, "the rest": 96}, "shares_of_the_highest_filled_state_percent": {"F 2p": 64, "Hg 5d": 35}, "shares_of_the_lowest_empty_state_percent": {"the rest": 100}}, "structure": {"cell": {"a": 4.614}, "sites": [["Fr", "1a", 0, 0, 0], ["Hg", "1b", 0.5, 0.5, 0.5], ["F", "3c", 0, 0.5, 0.5]], "relaxed_in": "r²SCAN", "starting_structure": "a guess, made by putting other elements into another crystal's structure, with its cell estimated from like compounds, by learned potentials and a fit to DFT's volumes"}, "ground_state": {"method": "r²SCAN", "program": "our DFT code", "energy_above_hull_meV_per_atom": 0, "magnetic_order": "none"}, "notes_on_the_results": {"notes": ["The rest of the states lies in shells that aren't named, such as most elements' outer s, or in no orbital, as between the atoms. At the conduction-band bottom it is so large that the named shells are a poor description. Most metals' empty p shells aren't projected on, so their neighbours' counts and shares take in part of that weight."]}, "run_times": {"this_property": ["Our DFT code, r²SCAN single point with density of states (5 atoms, 6×6×6 k-mesh, 12×12×12 k-mesh for the density of states): 17 s on 4 vCPUs (Intel Xeon)."]}}